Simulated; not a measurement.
{"series": "Adsorption of NF3 on fluorinated crystalline oxides", "what_changes": "the oxide", "about": "These values are gathered from the members' own records, and the series may have further members that aren't given here. A pair of members is compared in the methods that have both. The methods disagree on it if two put it in opposite orders, each by more than any stated margin, and it's otherwise too close to tell if one is within that margin. Signs are counted likewise. A percentage is null where the mean size is within the margin. Agreement between methods doesn't show that they're right.", "quantities": [{"quantity": "adsorption energy, in eV", "methods_and_checks": ["Plane-wave PAW DFT, with one adsorbate in a periodic slab's cell. A learned potential proposed the poses, r²SCAN+rVV10 relaxed the best, and the other functionals took its lowest structure, which they relaxed again on metals and left as it was elsewhere, so another form may be lower in them. Each value is for the lowest structure found in which the adsorbate stays whole, counted from the clean slab and the free adsorbate, and is negative for binding. A member that reacted in every start, or in effect in its lowest structure, is missing. Reactions weren't searched for and no barrier was calculated, so a member with no remark on a lower product may be only metastable too. Members can also differ in their cell, as each one's coverage shows, and unlike surfaces in their slab's thickness and in how fully they're ended."], "members": [{"member": "fluorinated α-Al₂O₃(0001), with 15.3 bridging F per nm²", "note": "0.7 per nm²; no bond to the surface; its class is unchecked against measurements", "r²SCAN+rVV10": -0.19, "rev-vdW-DF2": -0.12, "RPBE-D3": -0.09, "HSE06-D3": -0.12, "ωB97M-V": -0.16}, {"member": "α-cristobalite SiO₂(101) with 4.9 F per nm²", "note": "0.6 per nm²; no bond to the surface; its class is unchecked against measurements", "r²SCAN+rVV10": -0.24, "rev-vdW-DF2": -0.15, "RPBE-D3": -0.09, "HSE06-D3": -0.13, "ωB97M-V": -0.21}, {"member": "fluorinated anatase TiO₂(101), with 5.2 terminal F and 5.2 bridging F per nm²", "note": "0.9 per nm²; no bond to the surface; its class is unchecked against measurements", "r²SCAN+rVV10": -0.24, "rev-vdW-DF2": -0.14, "RPBE-D3": -0.1, "HSE06-D3": -0.16, "ωB97M-V": -0.21}, {"member": "fluorinated wurtzite ZnO(10-10), with 11.9 F per nm²", "note": "0.7 per nm²; no bond to the surface; counted from a metastable form of the clean slab; the search also met a lower product of a reaction, at -4.60 eV in r²SCAN+rVV10; its class is unchecked against measurements", "r²SCAN+rVV10": -0.36, "rev-vdW-DF2": -0.15, "RPBE-D3": -0.02, "HSE06-D3": -0.15, "ωB97M-V": -0.29}, {"member": "fluorinated β-Ga₂O₃(010), with 2.9 terminal F and 8.7 bridging F per nm²", "note": "0.7 per nm²; N partly bonded to the surface's Ga at 2.33 Å; counted from a metastable form of the clean slab; its class is unchecked against measurements", "r²SCAN+rVV10": -0.55, "rev-vdW-DF2": -0.31, "RPBE-D3": -0.1, "HSE06-D3": -0.37, "ωB97M-V": -0.49}, {"member": "fluorinated bixbyite Y₂O₃(111), with 3.1 bridging F per nm²", "note": "0.5 per nm²; F bonded to the surface's Y at 2.83 Å; the search also met a lower product of a reaction, at -7.04 eV in r²SCAN+rVV10; its class is unchecked against measurements", "r²SCAN+rVV10": -0.47, "rev-vdW-DF2": -0.33, "RPBE-D3": -0.19, "HSE06-D3": -0.34, "ωB97M-V": -0.44}, {"member": "fluorinated monoclinic ZrO₂(-111), with 18.0 F per nm²", "note": "0.8 per nm²; N partly bonded to the surface's Zr at 3.11 Å; counted from a metastable form of the clean slab; its class is unchecked against measurements", "r²SCAN+rVV10": -0.34, "rev-vdW-DF2": -0.19, "RPBE-D3": -0.04, "HSE06-D3": -0.23, "ωB97M-V": -0.33}, {"member": "fluorinated bixbyite In₂O₃(111), with 3.4 bridging F per nm²", "note": "0.6 per nm²; N partly bonded to the surface's In at 2.73 Å; the search also met a lower product of a reaction, at -4.78 eV in r²SCAN+rVV10; its class is unchecked against measurements", "r²SCAN+rVV10": -0.44, "rev-vdW-DF2": -0.27, "RPBE-D3": -0.17, "HSE06-D3": -0.3, "ωB97M-V": -0.41}, {"member": "fluorinated rutile SnO₂(110), with 4.7 terminal F and 4.7 bridging F per nm²", "note": "0.8 per nm²; no bond to the surface; its class is unchecked against measurements", "r²SCAN+rVV10": -0.26, "rev-vdW-DF2": -0.16, "RPBE-D3": -0.1, "HSE06-D3": -0.14, "ωB97M-V": -0.22}, {"member": "fluorinated monoclinic HfO₂(-111), with 18.3 F per nm²", "note": "0.8 per nm²; N partly bonded to the surface's Hf at 3.12 Å; counted from a metastable form of the clean slab; its class is unchecked against measurements", "r²SCAN+rVV10": -0.34, "rev-vdW-DF2": -0.17, "RPBE-D3": -0.02, "HSE06-D3": -0.22, "ωB97M-V": -0.33}], "agreement": {"margin": 0.05, "all methods": {"on_each_member's_sign": {"agree": 7, "disagree": 0, "too_close_to_tell": 3}, "on_each_pair's_order": {"agree": 17, "disagree": 12, "too_close_to_tell": 16}}, "rev-vdW-DF2 against r²SCAN+rVV10": {"on_each_member's_sign": {"agree": 10, "disagree": 0}, "on_each_pair's_order": {"agree": 22, "disagree": 0, "too_close_to_tell": 23}, "mean_difference": 0.144, "mean_absolute_difference_as_percent_of_the_mean_size": 42.0, "mean_absolute_difference_in_changes_between_members_as_percent_of_their_mean_size": 47.8}, "RPBE-D3 against r²SCAN+rVV10": {"on_each_member's_sign": {"agree": 7, "disagree": 0, "too_close_to_tell": 3}, "on_each_pair's_order": {"agree": 17, "disagree": 12, "too_close_to_tell": 16}, "mean_difference": 0.251, "mean_absolute_difference_as_percent_of_the_mean_size": 73.2, "mean_absolute_difference_in_changes_between_members_as_percent_of_their_mean_size": 94.8}, "HSE06-D3 against r²SCAN+rVV10": {"on_each_member's_sign": {"agree": 10, "disagree": 0}, "on_each_pair's_order": {"agree": 30, "disagree": 0, "too_close_to_tell": 15}, "mean_difference": 0.127, "mean_absolute_difference_as_percent_of_the_mean_size": 37.0, "mean_absolute_difference_in_changes_between_members_as_percent_of_their_mean_size": 35.3}, "ωB97M-V against r²SCAN+rVV10": {"on_each_member's_sign": {"agree": 10, "disagree": 0}, "on_each_pair's_order": {"agree": 35, "disagree": 0, "too_close_to_tell": 10}, "mean_difference": 0.034, "mean_absolute_difference_as_percent_of_the_mean_size": 9.9, "mean_absolute_difference_in_changes_between_members_as_percent_of_their_mean_size": 15.3}}}]}